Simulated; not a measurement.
{"formula": "Ba2InTe4", "space_group": "P-1", "property": "Bader charges", "method": {"name": "r²SCAN+rVV10, with Bader's analysis of the density", "program": "our DFT code", "known_error": "In our tests on over 100 crystals, our DFT code's and VASP's mean charges of an element differed by 0.01 e in the median, and by about 0.3 e at most, in perchlorates, where our DFT code's match a calculation with all the electrons."}, "notes": ["Sites are numbered by element in the order of the structure's list, and are given only where an element's atoms differ by 0.05 e or more.", "A Bader charge is not an oxidation state: in a salt it's usually smaller, and in an alloy it also counts how the atoms share the space.", "Our own script averages the atoms' charges, and gives any maximum of the density on a bond between two like atoms of a non-metal or metalloid to those atoms.", "The values leave out spin–orbit coupling.", "The remaining notes are on the crystal's structure and ground state.", "Without spin–orbit coupling, a narrow gap in r²SCAN+rVV10 of a compound of Sb, Te, Hg or Tl can be too wide as well as too narrow."], "structure": {"cell": {"a": 6.916, "b": 11.169, "c": 14.346, "alpha": 104.55, "beta": 90.18, "gamma": 91.07}, "sites": [["Ba", "2i", 0.2407, 0.0781, 0.3753], ["Ba", "2i", 0.2533, 0.4411, 0.1119], ["Ba", "2i", 0.2575, 0.6207, 0.4773], ["Ba", "2i", 0.2556, 0.8919, 0.8496], ["In", "2i", 0.146, 0.8026, 0.1056], ["In", "2i", 0.3405, 0.2037, 0.6975], ["Te", "2i", 0.0487, 0.3558, 0.3117], ["Te", "2i", 0.2388, 0.3339, 0.5676], ["Te", "2i", 0.2443, 0.0446, 0.1133], ["Te", "2i", 0.246, 0.6227, 0.9432], ["Te", "2i", 0.2592, 0.2187, 0.8898], ["Te", "2i", 0.2609, 0.9536, 0.6042], ["Te", "2i", 0.2526, 0.7476, 0.2803], ["Te", "2i", 0.4514, 0.3561, 0.3088]], "relaxed_in": "r²SCAN+rVV10", "starting_structure": "a guess, made by putting other elements into another crystal's structure, and relaxing or resizing it with learned potentials"}, "values": {"mean_charges_e": {"Ba": 1.42, "In": 0.81, "Te": -0.91}, "charges_of_unlike_sites_e": {"Te1": -0.7, "Te2": -0.97, "Te3": -1.03, "Te4": -1.03, "Te5": -0.81, "Te6": -1.14, "Te7": -0.92, "Te8": -0.7}, "mean_basin_volumes_Å3": {"Ba": 29.2, "In": 23.2, "Te": 46.7}}, "ground_state": {"method": "r²SCAN+rVV10", "program": "our DFT code", "energy_above_hull_meV_per_atom": 17, "magnetic_order": "none"}, "run_times": {"this_property": ["Our DFT code, r²SCAN+rVV10 single point with Bader charges (28 atoms, 48 k-points): 65 s on 16 vCPUs (AMD EPYC)."]}}